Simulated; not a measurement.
{"series": "Diffusion of Co along the Σ3 (111)[1-10] symmetric tilt boundary of metals", "what_changes": "the host", "about": "These values are gathered from the members' own records, and the series may have further members that aren't given here. A pair of members is compared in the methods that have both. The methods disagree on it if two put it in opposite orders, each by more than any stated margin, and it's otherwise too close to tell if one is within that margin. Signs are counted likewise. A percentage is null where the mean size is within the margin. Agreement between methods doesn't show that they're right.", "quantities": [{"quantity": "activation energy in the easiest direction, in eV", "methods_and_checks": ["r²SCAN forms and saddles in the DFT code, from a learned potential's search, with the other methods as single points on those structures, scaled to their own lattices. They're at 0 K, with one defect in a small periodic cell. Each activation energy counts from the lowest state in its own cell, so a boundary that binds the mover can have a higher one than the crystal and still carry more. H, B, C, N and O were made to travel only as interstitials. This sort missed its lab check, of activation energies in metals. Differences between guests in one metal were off by 0.41 eV, or 148% of their measured size. Differences between metals' self-diffusion were off by 0.50 eV, or 54% of their measured size. Most guests' measurements are of the triple product, which includes segregation, and were compared with the route's top over the guest in the perfect crystal. The median of three of our higher-energy boundaries stood for a polycrystal. Each was taken in its easiest direction, though a real polycrystal needs the harder ones too."], "members": [{"member": "Al (fcc)", "r²SCAN": 1.84, "PBEsol": 1.39, "RPBE": 1.36}, {"member": "Cu (fcc)", "r²SCAN": 1.99, "PBEsol": 2.36, "RPBE": 1.85}, {"member": "Rh (fcc)", "r²SCAN": 3.19, "PBEsol": 3.55, "RPBE": 2.99}, {"member": "Ta (bcc)", "note": "For Co as an interstitial, or on a site beside an interstitial Ta atom, at the boundary: in this narrow cell it can travel through its periodic image, by a closed row of displaced atoms or by leaving a part of itself behind, which is no lone defect's route. Such forms, and the hops whose proposed paths do so, were set aside. For Co as an interstitial, or on a site beside an interstitial Ta atom, at the boundary: the host can rebuild around it into a structure that is 5.29 eV lower in r²SCAN, at the relaxations' settings. That was set aside, so its forms here are only metastable, and a route through rebuilt ones might have a lower top.", "r²SCAN": 2.83, "PBEsol": 2.87, "RPBE": 2.74}, {"member": "W (bcc)", "r²SCAN": 2.81, "PBEsol": 2.99, "RPBE": 2.68}, {"member": "Ir (fcc)", "r²SCAN": 3.57, "PBEsol": 3.9, "RPBE": 3.35}], "agreement": {"margin": 0.05, "PBEsol against r²SCAN": {"on_each_member's_sign": {"agree": 6, "disagree": 0}, "on_each_pair's_order": {"agree": 14, "disagree": 0, "too_close_to_tell": 1}, "mean_difference": 0.138, "mean_absolute_difference_as_percent_of_the_mean_size": 10.7, "mean_absolute_difference_in_changes_between_members_as_percent_of_their_mean_size": 42.5}, "RPBE against r²SCAN": {"on_each_member's_sign": {"agree": 6, "disagree": 0}, "on_each_pair's_order": {"agree": 14, "disagree": 0, "too_close_to_tell": 1}, "mean_difference": -0.21, "mean_absolute_difference_as_percent_of_the_mean_size": 7.8, "mean_absolute_difference_in_changes_between_members_as_percent_of_their_mean_size": 18.6}}}, {"quantity": "segregation energy of the lowest state, in eV (negative where it's bound)", "methods_and_checks": ["r²SCAN forms and saddles in the DFT code, from a learned potential's search, with the other methods as single points on those structures, scaled to their own lattices. They're at 0 K, with one defect in a small periodic cell. Each activation energy counts from the lowest state in its own cell, so a boundary that binds the mover can have a higher one than the crystal and still carry more. H, B, C, N and O were made to travel only as interstitials. This sort missed its lab check, of activation energies in metals. Differences between guests in one metal were off by 0.41 eV, or 148% of their measured size. Differences between metals' self-diffusion were off by 0.50 eV, or 54% of their measured size. Most guests' measurements are of the triple product, which includes segregation, and were compared with the route's top over the guest in the perfect crystal. The median of three of our higher-energy boundaries stood for a polycrystal. Each was taken in its easiest direction, though a real polycrystal needs the harder ones too."], "members": [{"member": "Al (fcc)", "r²SCAN": 0.0, "PBEsol": -0.02, "RPBE": -0.01}, {"member": "Cu (fcc)", "r²SCAN": 0.01, "PBEsol": 0.01, "RPBE": 0.0}, {"member": "Rh (fcc)", "r²SCAN": -0.06, "PBEsol": -0.07, "RPBE": -0.07}, {"member": "Ta (bcc)", "note": "For Co as an interstitial, or on a site beside an interstitial Ta atom, at the boundary: in this narrow cell it can travel through its periodic image, by a closed row of displaced atoms or by leaving a part of itself behind, which is no lone defect's route. Such forms, and the hops whose proposed paths do so, were set aside. For Co as an interstitial, or on a site beside an interstitial Ta atom, at the boundary: the host can rebuild around it into a structure that is 5.29 eV lower in r²SCAN, at the relaxations' settings. That was set aside, so its forms here are only metastable, and a route through rebuilt ones might have a lower top.", "r²SCAN": -1.2, "PBEsol": -1.31, "RPBE": -1.19}, {"member": "W (bcc)", "r²SCAN": -1.55, "PBEsol": -1.93, "RPBE": -1.64}, {"member": "Ir (fcc)", "r²SCAN": -0.11, "PBEsol": -0.14, "RPBE": -0.13}], "agreement": {"margin": 0.05, "PBEsol against r²SCAN": {"on_each_member's_sign": {"agree": 4, "disagree": 0, "too_close_to_tell": 2}, "on_each_pair's_order": {"agree": 12, "disagree": 0, "too_close_to_tell": 3}, "mean_difference": -0.0917, "mean_absolute_difference_as_percent_of_the_mean_size": 18.8, "mean_absolute_difference_in_changes_between_members_as_percent_of_their_mean_size": 19.3}, "RPBE against r²SCAN": {"on_each_member's_sign": {"agree": 4, "disagree": 0, "too_close_to_tell": 2}, "on_each_pair's_order": {"agree": 13, "disagree": 0, "too_close_to_tell": 2}, "mean_difference": -0.0217, "mean_absolute_difference_as_percent_of_the_mean_size": 5.1, "mean_absolute_difference_in_changes_between_members_as_percent_of_their_mean_size": 4.6}}}, {"quantity": "activation energy in the easiest direction less the perfect crystal's, in eV", "methods_and_checks": ["r²SCAN forms and saddles in the DFT code, from a learned potential's search, with the other methods as single points on those structures, scaled to their own lattices. They're at 0 K, with one defect in a small periodic cell. Each activation energy counts from the lowest state in its own cell, so a boundary that binds the mover can have a higher one than the crystal and still carry more. H, B, C, N and O were made to travel only as interstitials. This sort missed its lab check, of activation energies in metals. Differences between guests in one metal were off by 0.41 eV, or 148% of their measured size. Differences between metals' self-diffusion were off by 0.50 eV, or 54% of their measured size. Most guests' measurements are of the triple product, which includes segregation, and were compared with the route's top over the guest in the perfect crystal. The median of three of our higher-energy boundaries stood for a polycrystal. Each was taken in its easiest direction, though a real polycrystal needs the harder ones too."], "members": [{"member": "Al (fcc)", "r²SCAN": -0.23, "PBEsol": -0.54, "RPBE": -0.54}, {"member": "Cu (fcc)", "r²SCAN": 0.01, "PBEsol": 0.0, "RPBE": 0.01}, {"member": "Rh (fcc)", "r²SCAN": -0.25, "PBEsol": -0.24, "RPBE": -0.22}, {"member": "Ta (bcc)", "note": "For Co as an interstitial, or on a site beside an interstitial Ta atom, at the boundary: in this narrow cell it can travel through its periodic image, by a closed row of displaced atoms or by leaving a part of itself behind, which is no lone defect's route. Such forms, and the hops whose proposed paths do so, were set aside. For Co as an interstitial, or on a site beside an interstitial Ta atom, at the boundary: the host can rebuild around it into a structure that is 5.29 eV lower in r²SCAN, at the relaxations' settings. That was set aside, so its forms here are only metastable, and a route through rebuilt ones might have a lower top.", "r²SCAN": 0.27, "PBEsol": 0.22, "RPBE": 0.25}, {"member": "W (bcc)", "r²SCAN": -2.47, "PBEsol": -1.82, "RPBE": -1.92}, {"member": "Ir (fcc)", "r²SCAN": -0.5, "PBEsol": -0.46, "RPBE": -0.46}], "agreement": {"margin": 0.05, "PBEsol against r²SCAN": {"on_each_member's_sign": {"agree": 5, "disagree": 0, "too_close_to_tell": 1}, "on_each_pair's_order": {"agree": 13, "disagree": 1, "too_close_to_tell": 1}, "mean_difference": 0.055, "mean_absolute_difference_as_percent_of_the_mean_size": 28.7, "mean_absolute_difference_in_changes_between_members_as_percent_of_their_mean_size": 33.4}, "RPBE against r²SCAN": {"on_each_member's_sign": {"agree": 5, "disagree": 0, "too_close_to_tell": 1}, "on_each_pair's_order": {"agree": 13, "disagree": 1, "too_close_to_tell": 1}, "mean_difference": 0.0483, "mean_absolute_difference_as_percent_of_the_mean_size": 25.5, "mean_absolute_difference_in_changes_between_members_as_percent_of_their_mean_size": 29.6}}}, {"quantity": "activation energy of that mover's dilute flux in the easiest direction less the perfect crystal's, in eV (with the segregation energy counted)", "methods_and_checks": ["r²SCAN forms and saddles in the DFT code, from a learned potential's search, with the other methods as single points on those structures, scaled to their own lattices. They're at 0 K, with one defect in a small periodic cell. Each activation energy counts from the lowest state in its own cell, so a boundary that binds the mover can have a higher one than the crystal and still carry more. H, B, C, N and O were made to travel only as interstitials. This sort missed its lab check, of activation energies in metals. Differences between guests in one metal were off by 0.41 eV, or 148% of their measured size. Differences between metals' self-diffusion were off by 0.50 eV, or 54% of their measured size. Most guests' measurements are of the triple product, which includes segregation, and were compared with the route's top over the guest in the perfect crystal. The median of three of our higher-energy boundaries stood for a polycrystal. Each was taken in its easiest direction, though a real polycrystal needs the harder ones too."], "members": [{"member": "Al (fcc)", "r²SCAN": -0.23, "PBEsol": -0.55, "RPBE": -0.55}, {"member": "Cu (fcc)", "r²SCAN": 0.01, "PBEsol": 0.01, "RPBE": 0.01}, {"member": "Rh (fcc)", "r²SCAN": -0.31, "PBEsol": -0.31, "RPBE": -0.29}, {"member": "Ta (bcc)", "note": "For Co as an interstitial, or on a site beside an interstitial Ta atom, at the boundary: in this narrow cell it can travel through its periodic image, by a closed row of displaced atoms or by leaving a part of itself behind, which is no lone defect's route. Such forms, and the hops whose proposed paths do so, were set aside. For Co as an interstitial, or on a site beside an interstitial Ta atom, at the boundary: the host can rebuild around it into a structure that is 5.29 eV lower in r²SCAN, at the relaxations' settings. That was set aside, so its forms here are only metastable, and a route through rebuilt ones might have a lower top.", "r²SCAN": -0.93, "PBEsol": -1.08, "RPBE": -0.94}, {"member": "W (bcc)", "r²SCAN": -4.02, "PBEsol": -3.75, "RPBE": -3.57}, {"member": "Ir (fcc)", "r²SCAN": -0.61, "PBEsol": -0.6, "RPBE": -0.59}], "agreement": {"margin": 0.05, "PBEsol against r²SCAN": {"on_each_member's_sign": {"agree": 5, "disagree": 0, "too_close_to_tell": 1}, "on_each_pair's_order": {"agree": 13, "disagree": 1, "too_close_to_tell": 1}, "mean_difference": -0.0317, "mean_absolute_difference_as_percent_of_the_mean_size": 12.3, "mean_absolute_difference_in_changes_between_members_as_percent_of_their_mean_size": 15.2}, "RPBE against r²SCAN": {"on_each_member's_sign": {"agree": 5, "disagree": 0, "too_close_to_tell": 1}, "on_each_pair's_order": {"agree": 13, "disagree": 1, "too_close_to_tell": 1}, "mean_difference": 0.0267, "mean_absolute_difference_as_percent_of_the_mean_size": 13.4, "mean_absolute_difference_in_changes_between_members_as_percent_of_their_mean_size": 17.6}}}]}